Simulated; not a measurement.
{"material": "P-1 In₄Sn₃O₁₂(001) on I4/mmm Th₂N₂Te(101)", "family": "junctions of semiconductors and insulators", "design": {"substrate": "Th2N2Te", "film": "In4Sn3O12", "fit": 1}, "method": "One abrupt interface between two stoichiometric slabs in vacuum, at 0 K, with the film strained to the substrate. Indices are on the axes of each space group's standard setting. Each crystal was relaxed beforehand in r²SCAN+rVV10 in VASP. The learned potential PET-MAD ranked its faces and endings, and with D3 chose the arrangement, and but for magnetic metals and some other magnets set the film's thinning and inner displacements and each slab's far face, which DFT holds as they are. r²SCAN+rVV10 in our DFT code (PAW, 480 eV, dipole correction) relaxed up to 6 Å on each side of the interface, and the same atoms of each slab alone, for up to three pairs of endings. The values are those of the pair with the highest work of separation less the cost of its two cuts, which is the potential's less what the bare slabs gain in DFT. Band edges are those of the unstrained bulk crystals in HSE06, plus any spin–orbit shift from r²SCAN in VASP, lined up by the atoms' potentials in each slab's middle, and followed to the interface along any field there.", "check_against_measurements": {"summary": "The valence offsets were compared with published measurements on 103 pairs, whatever face was measured, and the conduction offsets on 40, many of them derived from measured gaps. They were 0.91 and 0.93 eV off (root mean square). Half of the valence offsets were within 0.38 eV, but 19 missed by over 1 eV, and the worst by 3.9 eV. Sorted afterwards, those with a face that is said to be made neutral by a partly filled plane, or with a warning of a field, did no better than predicting no change, and those with a gap of over 6 eV were about 1.2 eV off. The work and the dipole are unchecked. About a fifth of the library was added after this comparison: most of its magnets, ordered alloys and semimetals, every crystal of over 24 atoms, and those with Pr, Nd or a noble gas.", "properties": {"valence offset": {"bar": "missed, with a mean error in a change of 0.92 eV, against a bar of 0.35 and 1.76 for predicting no change", "least_change_taken_as_resolved": "0.95 eV"}, "conduction offset": {"bar": "missed, with a mean error in a change of 0.70 eV, against a bar of 0.35 and 1.42 for predicting no change", "least_change_taken_as_resolved": "0.95 eV"}}}, "known_limit": "Our DFT code often warns that a k-mesh, which is shifted off Γ, lacks the crystal's symmetry. For 107 bulk crystals with that warning, the HSE06 gaps were within 0.1 eV of VASP's. Its effect on the slabs is untested.", "warnings": ["Only those faces of In₄Sn₃O₁₂ that have small cells were tried, so it may have one of lower energy.", "In₄Sn₃O₁₂ is an ordered cell, which stands for a crystal whose mixed atoms are usually disordered.", "Nothing tests how far the two crystals would react in time, or whether this interface could be grown. Other faces, endings or oxygen contents can give very different values."], "caution": "Some of these results are doubtful; see the notes after them.", "substrate": {"formula": "Th2N2Te", "space_group": "I4/mmm", "lattice_lengths_A": [4.096, 4.096, 13.086], "face": "(101)", "cells_in_the_ending": 1, "outer_planes_before_relaxing": "Th, N at 0.3 Å, Te at 1.3 Å, N at 2.3 Å", "on_the_relaxed_bare_face": "each element's outermost atom lies at a depth of 0.0 Å for Th, 0.1 Å for N and 1.1 Å for Te", "hse06_gap_eV": 2.05, "r2scan_rvv10_gap_without_spin_orbit_coupling_eV": 1.98, "spin_orbit_coupling_included": true, "bare_ionisation_energy_eV": 3.19, "bare_electron_affinity_eV": 1.14}, "film": {"formula": "In4Sn3O12", "space_group": "P-1", "lattice_lengths_A": [6.178, 6.266, 12.492], "face": "(001)", "cells_in_the_ending": 1, "outer_planes_before_relaxing": "InO₂, SnO at 0.7 Å, O at 1.5 Å, InO at 1.9 Å", "on_the_relaxed_bare_face": "each element's outermost atom lies at a depth of 0.0 Å for O, 0.4 Å for In and 1.2 Å for Sn", "note": "The lattice lengths are the unstrained crystal's, and the bare levels the strained film's.", "hse06_gap_eV": 2.78, "r2scan_rvv10_gap_without_spin_orbit_coupling_eV": 1.78, "spin_orbit_coupling_included": true, "bare_ionisation_energy_eV": 8.38, "bare_electron_affinity_eV": 5.6}, "fit": "3 cells of In₄Sn₃O₁₂(001) on 4 of Th₂N₂Te(101), with [110] along [010], in 112.3 Å² and 328 atoms; the film is strained by +1.8% and −3.7% in the plane and +1.7% along its normal", "values": {"valence_offset_eV": -2.96, "conduction_offset_eV": -2.22, "work_of_separation_J_per_m2": 1.66, "shortest_distance_across_A": 2.08, "interface_dipole_eV": 2.23, "alignment": "a broken gap (type III), with the lower conduction edge in In₄Sn₃O₁₂ and the higher valence edge in Th₂N₂Te"}, "standard_errors": {"valence_offset_eV": 0.2, "conduction_offset_eV": 0.2, "interface_dipole_eV": 0.2}, "definitions": {"valence_offset_eV": "The film's valence edge less the substrate's.", "conduction_offset_eV": "The film's conduction edge less the substrate's.", "work_of_separation_J_per_m2": "The energy to part the interface into two relaxed slabs, with the film still strained.", "shortest_distance_across_A": "The shortest distance between an atom of the substrate and one of the film.", "interface_dipole_eV": "How far joining raises the film's levels against the substrate's, from where a common vacuum level puts them.", "standard_errors": "Rough allowances for tied endings, a field in a slab, charge in r²SCAN's bands or a semimetal's gap on the k-mesh. They aren't statistical, and leave out the method's own error."}, "search": ["the learned potential PET-MAD, with D3's dispersion, relaxed 48 placings of 3 pairs of endings, and has a work of separation of 1.98 J/m² for this one", "Th₂N₂Te ends, before relaxing and in one cell of its face, in Th, N at 0.3 Å, Te at 1.3 Å, N at 2.3 Å", "In₄Sn₃O₁₂ ends, before relaxing and in one cell of its face, in InO₂, SnO at 0.7 Å, O at 1.5 Å, InO at 1.9 Å"], "other_endings": ["in the same DFT with In₄Sn₃O₁₂ ending in SnO₂, InO at 0.6 Å, O at 1.4 Å, InO at 1.9 Å, which ranks 0.09 J/m² behind: valence offset −3.14 eV, conduction offset −2.40 eV, dipole +2.01 eV and work of separation 1.47 J/m², with a bare ionisation energy of 8.34 eV for In₄Sn₃O₁₂ and Sn–N nearest across (its joined cell's furthest atom, of In, moved 1.35 Å; less sure, for a field in a slab, charge in r²SCAN's own bands and a rearranged joined cell)", "in the same DFT with In₄Sn₃O₁₂ ending in InO, O at 0.5 Å, SnO at 1.3 Å, InO₂ at 1.9 Å (the cut goes through a plane of InO₂, and leaves it partly filled, with InO), which ranks 0.24 J/m² behind: valence offset −3.26 eV, conduction offset −2.52 eV, dipole +2.19 eV and work of separation 1.39 J/m², with a bare ionisation energy of 8.63 eV for In₄Sn₃O₁₂ and In–N nearest across (its joined cell's furthest atom, of Th, moved 1.02 Å; less sure, for a field in a slab and charge in r²SCAN's own bands)"], "bonding": "shortest distance across 2.08 Å (Sn–N, the film's atom first); contacts within 1.17 times their covalent radii and 0.7 Å of both atoms' shortest: Sn–N 0.9 per nm² at 2.08 Å, In–N 1.8 per nm² at 2.11–2.13 Å, O–Th 8.0 per nm² at 2.31–2.93 Å", "structure": {"cell_A": [[8.192, 0.0, 0.0], [-4.096, 13.712, 0.0], [0.0, 0.0, 57.6]], "symbols": "Th N Te N Th Th N Te N Th Th N Te N Th Th N Te N Th Th N Te N Th Th N Te N Th Th N Te N Th Th N Te N Th Th N Te N Th Th N Te N Th Th N Te N Th Th N Te N Th Th N Te N Th Th N Te N Th Th N Te N Th Th N Te N Th Th N Te N Th Th N Te N Th Th N Te N Th Th N Te N Th O O In Sn O O In O O Sn O O In O In O Sn O O O O Sn O In O In O O Sn O O In O O Sn In O O O O In Sn O O In O O Sn O O In O In O Sn O O O O Sn O In O In O O Sn O O In O O Sn In O O O O In Sn O O In O O Sn O O In O In O Sn O O O O Sn O In O In O O Sn O O In O O Sn In O O O O In Sn O O In O O Sn O O In O In O Sn O O O O Sn O In O In O O Sn O O In O O Sn In O O O O In Sn O O In O O Sn O O In O In O Sn O O O O Sn O In O In O O Sn O O In O O Sn In O O O O In Sn O O In O O Sn O O In O In O Sn O O O O Sn O In O In O O Sn O O In O O Sn In O O", "substrate_atoms": 100, "positions_from_the_learned_potential_A": [[-0.0, 0.3, 7.18], [2.05, 1.24, 7.26], [0.0, 4.67, 8.24], [-0.0, 1.0, 9.22], [2.04, 2.13, 9.45], [2.05, 6.23, 10.94], [2.05, 0.52, 11.19], [0.0, 3.67, 12.17], [2.05, 6.79, 13.14], [2.05, 1.03, 13.48], [2.05, 5.09, 14.76], [-0.0, 6.18, 15.1], [-0.0, 2.45, 16.07], [2.05, 5.57, 17.05], [0.0, 6.66, 17.39], [2.05, 3.87, 18.67], [-0.0, 4.96, 19.01], [-0.0, 1.22, 19.98], [1.98, 4.28, 20.98], [-0.09, 5.39, 21.32], [1.92, 2.78, 22.79], [-0.12, 3.87, 23.13], [4.1, 13.69, 23.8], [1.88, 3.25, 25.13], [-0.09, 4.63, 25.42], [-2.05, 7.16, 7.18], [-0.0, 8.1, 7.26], [-2.05, 11.53, 8.24], [-2.05, 7.86, 9.22], [-0.01, 8.98, 9.45], [-0.0, 13.09, 10.94], [-0.0, 7.37, 11.19], [-2.05, 10.53, 12.17], [0.0, 13.65, 13.14], [-0.0, 7.88, 13.48], [-0.0, 11.95, 14.76], [-2.05, 13.04, 15.1], [-2.05, 9.3, 16.07], [-0.0, 12.43, 17.05], [-2.05, 13.51, 17.39], [-0.0, 10.73, 18.67], [-2.05, 11.81, 19.01], [-2.05, 8.08, 19.98], [0.06, 11.26, 20.9], [-2.02, 12.35, 21.24], [0.09, 9.49, 22.46], [-1.95, 10.67, 22.78], [-1.97, 6.91, 23.65], [0.1, 9.96, 24.64], [-1.67, 11.25, 24.98], [4.09, 0.3, 7.18], [6.14, 1.24, 7.26], [4.1, 4.67, 8.24], [4.09, 1.0, 9.22], [6.14, 2.13, 9.45], [6.14, 6.23, 10.94], [6.14, 0.52, 11.19], [4.1, 3.67, 12.17], [6.14, 6.79, 13.14], [6.14, 1.03, 13.48], [6.14, 5.09, 14.76], [4.1, 6.18, 15.1], [4.1, 2.45, 16.07], [6.14, 5.57, 17.05], [4.1, 6.66, 17.39], [6.14, 3.87, 18.67], [4.1, 4.96, 19.01], [4.1, 1.22, 19.98], [6.09, 4.27, 21.02], [4.03, 5.42, 21.3], [5.97, 2.89, 22.98], [3.94, 3.93, 23.07], [4.15, 0.15, 23.88], [5.81, 3.73, 25.34], [3.7, 5.04, 25.33], [2.05, 7.16, 7.18], [4.09, 8.1, 7.26], [2.05, 11.53, 8.24], [2.05, 7.86, 9.22], [4.09, 8.98, 9.45], [4.09, 13.09, 10.94], [4.09, 7.37, 11.19], [2.05, 10.53, 12.17], [4.1, 13.65, 13.14], [4.1, 7.88, 13.48], [4.1, 11.95, 14.76], [2.05, 13.04, 15.1], [2.05, 9.3, 16.07], [4.1, 12.43, 17.05], [2.05, 13.51, 17.39], [4.1, 10.73, 18.67], [2.05, 11.81, 19.01], [2.05, 8.08, 19.98], [4.14, 11.22, 20.9], [2.12, 12.3, 21.3], [4.24, 9.52, 22.56], [2.17, 10.6, 22.88], [2.07, 7.04, 23.44], [4.34, 9.96, 24.83], [2.12, 10.8, 25.19], [4.8, 2.68, 50.42], [-0.52, 3.49, 50.24], [4.29, 0.83, 50.05], [0.89, 2.47, 49.24], [2.06, 4.07, 49.6], [2.14, 0.94, 49.08], [-2.35, 12.47, 48.79], [7.45, 1.85, 48.23], [4.78, 1.12, 47.95], [2.44, 4.72, 47.68], [4.17, 3.72, 47.32], [1.49, 2.93, 47.22], [3.0, 1.41, 46.92], [-1.53, 13.04, 46.7], [-0.13, 2.6, 45.82], [2.77, 5.35, 45.73], [-3.28, 13.03, 45.37], [4.15, 1.96, 45.24], [1.44, 1.21, 45.17], [0.95, 3.67, 44.24], [6.42, 2.92, 44.17], [1.54, 5.57, 44.06], [3.77, 4.01, 43.61], [2.46, 2.28, 43.56], [3.87, 0.96, 42.77], [-0.61, 3.39, 42.45], [0.89, 1.87, 42.21], [2.33, 5.7, 42.11], [-0.01, 0.16, 41.67], [-2.41, 12.78, 41.28], [3.09, 3.05, 41.0], [4.69, 1.56, 40.85], [0.27, 3.99, 40.52], [0.36, 0.93, 39.75], [1.54, 2.66, 39.67], [-1.69, 13.06, 39.21], [3.0, 1.3, 38.99], [1.54, 6.54, 39.02], [-0.01, 2.95, 38.1], [2.62, 3.63, 38.14], [3.22, 5.58, 37.91], [4.09, 2.26, 37.46], [-2.92, 13.13, 37.37], [1.26, 5.5, 36.61], [0.94, 3.36, 36.28], [2.53, 1.87, 36.13], [-0.16, 1.29, 35.85], [1.54, 0.2, 35.46], [-0.8, 3.8, 35.02], [4.73, 3.05, 34.91], [2.14, 6.11, 34.68], [1.76, 3.97, 34.36], [3.16, 2.65, 33.57], [1.86, 0.91, 33.52], [-0.02, 3.93, 33.07], [7.4, 2.0, 32.96], [4.68, 1.25, 32.89], [4.15, 3.75, 31.92], [1.42, 3.0, 31.83], [0.66, 1.04, 31.84], [-1.25, 13.29, 31.46], [5.66, 2.35, 31.27], [3.11, 5.59, 30.33], [2.53, 3.53, 30.09], [4.0, 2.06, 29.91], [1.39, 1.09, 29.85], [3.18, 0.28, 29.57], [0.8, 3.54, 28.85], [-1.76, 12.21, 29.11], [-0.18, 1.5, 28.52], [3.86, 4.33, 27.63], [3.93, 1.3, 27.26], [5.27, 2.9, 27.18], [2.26, 1.32, 25.88], [1.57, 5.93, 26.36], [1.32, 0.0, 27.11], [-3.39, 11.83, 50.42], [-0.52, 12.63, 50.24], [4.29, 9.97, 50.05], [0.89, 11.61, 49.24], [2.06, 13.21, 49.6], [2.14, 10.08, 49.08], [1.74, 7.89, 48.79], [-0.74, 10.99, 48.23], [4.78, 10.26, 47.95], [6.54, 0.15, 47.68], [4.17, 12.87, 47.32], [1.49, 12.07, 47.22], [3.0, 10.55, 46.92], [2.56, 8.47, 46.7], [-0.13, 11.74, 45.82], [6.87, 0.78, 45.73], [0.82, 8.46, 45.37], [4.15, 11.1, 45.24], [1.44, 10.35, 45.17], [0.95, 12.81, 44.24], [-1.77, 12.06, 44.17], [5.64, 1.0, 44.06], [3.77, 13.15, 43.61], [2.46, 11.42, 43.56], [3.87, 10.1, 42.77], [-0.61, 12.53, 42.45], [0.89, 11.02, 42.21], [6.42, 1.13, 42.11], [-0.01, 9.3, 41.67], [1.68, 8.21, 41.28], [3.09, 12.19, 41.0], [4.69, 10.7, 40.85], [0.27, 13.14, 40.52], [0.36, 10.07, 39.75], [1.54, 11.8, 39.67], [2.41, 8.49, 39.21], [3.0, 10.44, 38.99], [5.64, 1.97, 39.02], [-0.01, 12.09, 38.1], [2.62, 12.77, 38.14], [7.31, 1.01, 37.91], [4.09, 11.41, 37.46], [1.17, 8.56, 37.37], [5.36, 0.93, 36.61], [0.94, 12.5, 36.28], [2.53, 11.01, 36.13], [-0.16, 10.43, 35.85], [1.54, 9.34, 35.46], [-0.8, 12.94, 35.02], [-3.46, 12.19, 34.91], [6.23, 1.54, 34.68], [1.76, 13.11, 34.36], [3.16, 11.79, 33.57], [1.86, 10.05, 33.52], [-0.02, 13.07, 33.07], [-0.8, 11.15, 32.96], [4.68, 10.4, 32.89], [4.16, 12.83, 31.9], [1.42, 12.07, 31.91], [0.66, 10.13, 31.81], [2.89, 8.64, 31.29], [-2.42, 11.46, 31.34], [7.08, 1.04, 30.49], [2.56, 12.63, 30.3], [4.18, 11.08, 29.88], [1.47, 10.4, 29.82], [3.16, 9.38, 29.38], [0.75, 13.02, 29.17], [2.42, 7.7, 28.5], [-0.25, 10.74, 28.54], [3.2, 13.04, 28.32], [3.32, 10.33, 27.45], [-3.41, 11.9, 28.0], [1.39, 13.51, 27.21], [6.71, 1.45, 26.84], [0.54, 11.68, 26.72], [0.7, 7.25, 50.42], [3.58, 8.06, 50.24], [0.2, 5.4, 50.05], [4.98, 7.04, 49.24], [-2.03, 8.64, 49.6], [6.23, 5.51, 49.08], [5.84, 3.32, 48.79], [3.36, 6.42, 48.23], [0.69, 5.69, 47.95], [-1.65, 9.29, 47.68], [0.07, 8.3, 47.32], [5.59, 7.5, 47.22], [-1.1, 5.98, 46.92], [6.66, 3.9, 46.7], [3.97, 7.17, 45.82], [-1.33, 9.92, 45.73], [4.91, 3.89, 45.37], [0.06, 6.53, 45.24], [5.53, 5.78, 45.17], [5.04, 8.24, 44.24], [2.33, 7.49, 44.17], [-2.55, 10.14, 44.06], [-0.32, 8.58, 43.61], [-1.63, 6.85, 43.56], [-0.23, 5.53, 42.77], [3.49, 7.96, 42.45], [4.99, 6.44, 42.21], [-1.77, 10.27, 42.11], [4.09, 4.73, 41.67], [5.78, 3.64, 41.28], [-1.0, 7.62, 41.0], [0.59, 6.13, 40.85], [4.36, 8.56, 40.52], [4.46, 5.5, 39.75], [5.63, 7.23, 39.67], [6.5, 3.92, 39.21], [-1.09, 5.87, 38.99], [-2.56, 11.12, 39.02], [4.09, 7.52, 38.1], [-1.47, 8.2, 38.14], [-0.88, 10.15, 37.91], [-0.0, 6.83, 37.46], [5.27, 3.99, 37.37], [-2.83, 10.07, 36.61], [5.04, 7.93, 36.28], [-1.56, 6.44, 36.13], [3.94, 5.86, 35.85], [5.64, 4.77, 35.46], [3.3, 8.37, 35.02], [0.64, 7.62, 34.91], [-1.96, 10.68, 34.68], [-2.34, 8.54, 34.36], [-0.93, 7.22, 33.57], [5.95, 5.48, 33.52], [4.08, 8.5, 33.07], [3.3, 6.58, 32.96], [0.58, 5.83, 32.89], [0.1, 8.2, 31.85], [5.53, 7.57, 31.84], [4.86, 5.6, 31.8], [-1.23, 4.14, 31.36], [1.7, 6.83, 31.37], [-1.07, 10.09, 30.48], [-1.49, 8.03, 30.09], [0.29, 6.39, 29.8], [5.75, 5.9, 29.85], [-0.81, 4.69, 29.42], [4.91, 8.39, 28.85], [6.3, 3.1, 28.88], [4.12, 6.29, 28.53], [-0.44, 8.57, 28.19], [-0.81, 5.55, 27.49], [0.68, 6.98, 27.82], [4.78, 8.84, 26.62], [-2.12, 10.55, 27.13], [4.47, 6.84, 26.51]], "relaxed_positions_A": [[-0.0, 0.3, 7.18], [2.05, 1.24, 7.26], [0.0, 4.67, 8.24], [-0.0, 1.0, 9.22], [2.04, 2.13, 9.45], [2.05, 6.23, 10.94], [2.05, 0.52, 11.19], [0.0, 3.67, 12.17], [2.05, 6.79, 13.14], [2.05, 1.03, 13.48], [2.05, 5.09, 14.76], [0.0, 6.18, 15.1], [0.0, 2.45, 16.07], [2.05, 5.57, 17.05], [0.0, 6.66, 17.39], [2.05, 3.87, 18.67], [0.0, 4.96, 19.01], [0.0, 1.22, 19.98], [1.98, 4.32, 21.01], [-0.07, 5.45, 21.32], [1.92, 2.79, 22.75], [-0.13, 3.85, 23.14], [4.15, 13.68, 23.92], [1.89, 3.26, 25.15], [-0.13, 4.59, 25.42], [-2.05, 7.16, 7.18], [-0.0, 8.1, 7.26], [-2.05, 11.53, 8.24], [-2.05, 7.86, 9.22], [-0.01, 8.98, 9.45], [-0.0, 13.09, 10.94], [-0.0, 7.37, 11.19], [-2.05, 10.53, 12.17], [0.0, 13.65, 13.14], [0.0, 7.88, 13.48], [0.0, 11.95, 14.76], [-2.05, 13.04, 15.1], [-2.05, 9.3, 16.07], [0.0, 12.43, 17.05], [-2.05, 13.51, 17.39], [0.0, 10.73, 18.67], [-2.05, 11.81, 19.01], [-2.05, 8.08, 19.98], [0.06, 11.26, 20.92], [-2.01, 12.36, 21.23], [0.08, 9.47, 22.45], [-1.95, 10.65, 22.79], [-1.96, 6.89, 23.75], [0.06, 9.95, 24.65], [-1.72, 11.23, 24.95], [4.09, 0.3, 7.18], [6.14, 1.24, 7.26], [4.1, 4.67, 8.24], [4.09, 1.0, 9.22], [6.14, 2.13, 9.45], [6.14, 6.23, 10.94], [6.14, 0.52, 11.19], [4.1, 3.67, 12.17], [6.14, 6.79, 13.14], [6.14, 1.03, 13.48], [6.14, 5.09, 14.76], [4.1, 6.18, 15.1], [4.1, 2.45, 16.07], [6.14, 5.57, 17.05], [4.1, 6.66, 17.39], [6.14, 3.87, 18.67], [4.1, 4.96, 19.01], [4.1, 1.22, 19.98], [6.08, 4.31, 21.05], [4.03, 5.48, 21.3], [5.96, 2.9, 22.9], [3.94, 3.93, 23.08], [4.26, 0.11, 24.03], [5.75, 3.74, 25.44], [3.69, 5.0, 25.32], [2.05, 7.16, 7.18], [4.09, 8.1, 7.26], [2.05, 11.53, 8.24], [2.05, 7.86, 9.22], [4.09, 8.98, 9.45], [4.09, 13.09, 10.94], [4.09, 7.37, 11.19], [2.05, 10.53, 12.17], [4.1, 13.65, 13.14], [4.1, 7.88, 13.48], [4.1, 11.95, 14.76], [2.05, 13.04, 15.1], [2.05, 9.3, 16.07], [4.1, 12.43, 17.05], [2.05, 13.51, 17.39], [4.1, 10.73, 18.67], [2.05, 11.81, 19.01], [2.05, 8.08, 19.98], [4.14, 11.23, 20.93], [2.11, 12.31, 21.28], [4.24, 9.5, 22.54], [2.17, 10.58, 22.89], [2.04, 7.04, 23.55], [4.38, 9.98, 24.85], [2.09, 10.72, 25.17], [4.85, 2.69, 50.41], [-0.47, 3.5, 50.22], [4.35, 0.83, 50.04], [0.94, 2.48, 49.23], [2.12, 4.08, 49.59], [2.19, 0.94, 49.06], [-2.3, 12.47, 48.77], [7.51, 1.85, 48.21], [4.84, 1.13, 47.93], [2.5, 4.73, 47.67], [4.22, 3.73, 47.31], [1.55, 2.94, 47.2], [3.05, 1.41, 46.9], [-1.48, 13.05, 46.68], [-0.08, 2.61, 45.8], [2.82, 5.36, 45.71], [-3.23, 13.03, 45.35], [4.21, 1.96, 45.22], [1.49, 1.21, 45.16], [1.0, 3.68, 44.22], [6.48, 2.93, 44.15], [1.6, 5.57, 44.04], [3.82, 4.02, 43.59], [2.52, 2.28, 43.54], [3.92, 0.96, 42.75], [-0.55, 3.39, 42.43], [0.94, 1.88, 42.2], [2.38, 5.7, 42.1], [0.04, 0.16, 41.65], [-2.36, 12.78, 41.26], [3.15, 3.06, 40.98], [4.74, 1.57, 40.83], [0.32, 4.0, 40.5], [0.41, 0.94, 39.74], [1.59, 2.67, 39.65], [-1.63, 13.07, 39.2], [3.06, 1.31, 38.98], [1.59, 6.55, 39.01], [0.05, 2.96, 38.09], [2.68, 3.63, 38.12], [3.27, 5.59, 37.9], [4.14, 2.27, 37.44], [-2.87, 13.14, 37.36], [1.32, 5.51, 36.59], [0.99, 3.37, 36.26], [2.59, 1.88, 36.12], [-0.1, 1.29, 35.83], [1.59, 0.2, 35.45], [-0.74, 3.8, 35.0], [4.79, 3.06, 34.9], [2.19, 6.11, 34.66], [1.81, 3.98, 34.34], [3.22, 2.65, 33.55], [1.91, 0.92, 33.5], [0.04, 3.94, 33.05], [7.45, 2.01, 32.94], [4.73, 1.26, 32.88], [4.26, 3.76, 32.01], [1.48, 3.02, 31.8], [0.71, 1.06, 31.8], [-1.19, 13.3, 31.44], [5.69, 2.36, 31.21], [3.13, 5.56, 30.38], [2.54, 3.54, 29.93], [3.95, 2.04, 30.01], [1.4, 1.07, 29.86], [3.2, 0.29, 29.48], [0.75, 3.5, 28.82], [-1.75, 12.2, 29.12], [-0.16, 1.46, 28.5], [3.77, 4.25, 27.81], [3.87, 1.28, 27.37], [5.21, 2.89, 27.25], [2.24, 1.3, 25.84], [1.55, 5.89, 26.45], [1.33, 0.05, 27.2], [-3.34, 11.83, 50.41], [-0.47, 12.64, 50.22], [4.35, 9.97, 50.04], [0.94, 11.62, 49.23], [2.12, 13.22, 49.59], [2.19, 10.09, 49.06], [1.8, 7.9, 48.77], [-0.69, 10.99, 48.21], [4.84, 10.27, 47.93], [6.59, 0.16, 47.67], [4.22, 12.87, 47.31], [1.55, 12.08, 47.2], [3.05, 10.55, 46.9], [2.62, 8.48, 46.68], [-0.08, 11.75, 45.8], [6.92, 0.79, 45.71], [0.87, 8.46, 45.35], [4.21, 11.1, 45.22], [1.49, 10.35, 45.16], [1.0, 12.82, 44.22], [-1.72, 12.07, 44.15], [5.69, 1.0, 44.04], [3.82, 13.16, 43.59], [2.52, 11.42, 43.54], [3.92, 10.1, 42.75], [-0.55, 12.54, 42.43], [0.94, 11.02, 42.2], [6.48, 1.13, 42.1], [0.04, 9.3, 41.65], [1.74, 8.21, 41.26], [3.15, 12.2, 40.98], [4.74, 10.71, 40.83], [0.32, 13.14, 40.5], [0.41, 10.08, 39.74], [1.59, 11.81, 39.65], [2.46, 8.49, 39.2], [3.06, 10.45, 38.98], [5.69, 1.98, 39.01], [0.05, 12.1, 38.09], [2.68, 12.77, 38.12], [7.37, 1.02, 37.9], [4.14, 11.41, 37.44], [1.23, 8.57, 37.36], [5.41, 0.94, 36.59], [0.99, 12.51, 36.26], [2.59, 11.02, 36.12], [-0.1, 10.44, 35.83], [1.59, 9.34, 35.45], [-0.74, 12.94, 35.0], [-3.41, 12.2, 34.9], [6.29, 1.54, 34.66], [1.81, 13.12, 34.34], [3.22, 11.8, 33.55], [1.91, 10.06, 33.5], [0.04, 13.08, 33.05], [-0.74, 11.15, 32.94], [4.73, 10.4, 32.88], [4.21, 12.85, 31.93], [1.48, 12.07, 31.92], [0.71, 10.14, 31.78], [2.93, 8.66, 31.31], [-2.39, 11.49, 31.29], [7.12, 1.02, 30.49], [2.58, 12.63, 30.27], [4.19, 11.07, 29.89], [1.49, 10.38, 29.83], [3.19, 9.36, 29.37], [0.79, 13.03, 29.17], [2.37, 7.65, 28.63], [-0.24, 10.72, 28.51], [3.21, 13.0, 28.29], [3.34, 10.25, 27.48], [-3.39, 11.88, 27.98], [1.38, 13.49, 27.16], [6.67, 1.47, 26.91], [0.55, 11.65, 26.76], [0.76, 7.26, 50.41], [3.63, 8.07, 50.22], [0.25, 5.4, 50.04], [5.04, 7.05, 49.23], [-1.98, 8.65, 49.59], [6.29, 5.52, 49.06], [5.89, 3.33, 48.77], [3.41, 6.42, 48.21], [0.74, 5.7, 47.93], [-1.6, 9.3, 47.67], [0.12, 8.3, 47.31], [5.64, 7.51, 47.2], [-1.04, 5.98, 46.9], [6.71, 3.91, 46.68], [4.02, 7.18, 45.8], [-1.27, 9.93, 45.71], [4.96, 3.89, 45.35], [0.11, 6.53, 45.22], [5.59, 5.78, 45.16], [5.1, 8.25, 44.22], [2.38, 7.5, 44.15], [-2.5, 10.14, 44.04], [-0.27, 8.59, 43.59], [-1.58, 6.85, 43.54], [-0.17, 5.53, 42.75], [3.54, 7.97, 42.43], [5.04, 6.45, 42.2], [-1.72, 10.27, 42.1], [4.14, 4.73, 41.65], [5.83, 3.64, 41.26], [-0.95, 7.63, 40.98], [0.65, 6.14, 40.83], [4.42, 8.57, 40.5], [4.51, 5.51, 39.74], [5.68, 7.24, 39.65], [6.56, 3.92, 39.2], [-1.04, 5.88, 38.98], [-2.5, 11.12, 39.01], [4.14, 7.53, 38.09], [-1.42, 8.2, 38.12], [-0.83, 10.16, 37.9], [0.05, 6.84, 37.44], [5.32, 4.0, 37.36], [-2.78, 10.08, 36.59], [5.09, 7.94, 36.26], [-1.51, 6.45, 36.12], [3.99, 5.86, 35.83], [5.69, 4.77, 35.45], [3.35, 8.37, 35.0], [0.69, 7.63, 34.9], [-1.91, 10.68, 34.66], [-2.29, 8.55, 34.34], [-0.88, 7.22, 33.55], [6.01, 5.49, 33.5], [4.13, 8.51, 33.05], [3.35, 6.58, 32.94], [0.64, 5.83, 32.88], [0.15, 8.22, 31.89], [5.59, 7.58, 31.87], [4.88, 5.6, 31.79], [-1.17, 4.13, 31.37], [1.73, 6.85, 31.32], [-1.04, 10.07, 30.49], [-1.49, 8.02, 30.07], [0.26, 6.37, 29.83], [5.74, 5.89, 29.89], [-0.83, 4.67, 29.41], [4.91, 8.35, 28.89], [6.22, 3.1, 28.97], [4.1, 6.27, 28.55], [-0.44, 8.56, 28.2], [-0.86, 5.56, 27.54], [0.66, 6.96, 27.84], [4.81, 8.8, 26.57], [-2.11, 10.52, 27.17], [4.43, 6.79, 26.56]], "largest_force_eV_per_A": 0.025}, "notes_on_the_results": {"warnings": ["In r²SCAN's narrower gaps the two crystals' bands overlap, so charge that passes between them may make the offsets too small.", "The joined cell has rearranged, moving an atom of In in In₄Sn₃O₁₂ by 2.9 Å, and another search could end elsewhere.", "The crystals have begun to react or mix, and the values include that. These atoms have lost at least half of their shortest bonds to their own crystal, and are bonded to the other: 1 In of In₄Sn₃O₁₂ (from O to N) and 1 O of In₄Sn₃O₁₂ (from In to Th)."]}, "run_times": ["structure search with the learned potential PET-MAD and D3 (328 atoms): 1,431 s on 16 vCPUs (AMD EPYC).", "r²SCAN+rVV10 potentials and edges of a bulk crystal in our DFT code, 2 runs (5 to 38 atoms): 4 to 14 s each on 16 vCPUs (AMD EPYC).", "HSE06 band edges of a bulk crystal in our DFT code (5 atoms): 9 s on 16 vCPUs (AMD EPYC).", "HSE06 band edges of a bulk crystal in our DFT code (38 atoms): 17 s on 60 vCPUs (AMD EPYC).", "r²SCAN+rVV10 relaxation of a slab in our DFT code, 7 runs (100 to 328 atoms): 136 to 2,136 s each on 16 vCPUs (Intel Xeon).", "r²SCAN+rVV10 single point of a slab in our DFT code, 3 runs (328 atoms): 372 to 696 s each on 60 vCPUs (Intel Xeon).", "r²SCAN+rVV10 single point of a slab in our DFT code, 4 runs (100 to 228 atoms): 117 to 353 s each on 16 vCPUs (Intel Xeon)."]}